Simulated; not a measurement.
{"series": "Wet etching by F⁻, with 3 further water molecules: M(OH)₂(H₂O)–NHM(OH)₂(H₂O)", "what_changes": "the element M", "about": "These values are gathered from the members' own records, and the series may have further members that aren't given here. A pair of members is compared in the methods that have both. The methods disagree on it if two put it in opposite orders, each by more than any stated margin, and it's otherwise too close to tell if one is within that margin. Signs are counted likewise. A percentage is null where the mean size is within the margin. Agreement between methods doesn't show that they're right.", "quantities": [{"quantity": "the free-energy barrier at 25 °C, in kJ/mol, as the largest rise from the separate reactants, their complex or an intermediate", "methods_and_checks": ["Each cluster is a free molecule, whose name gives the bond that breaks after a dash, or as atoms 1 and 2 of its SMILES, and one step's rate isn't a film's etch rate. The functionals' values are def2-TZVPD single points by PySCF 2.15.1, in SMD water unless another continuum is named, on B3LYP-D4's structures, which a learned potential proposed, and with B3LYP-D4's vibrations. Any CCSD(T) is Psi4 1.11's DLPNO, with MP2's correction to the basis limit and ωB97M-V's solvation. The separate reactants are the cluster alone, and the etchant with its waters, each at 1 mol/L but for water, which is pure. Every method's barrier is along the path whose top is the lowest found by ωB97M-V, though it may start from a minimum beside that path, and every method's highest free energy is on that same path, which needn't be the lowest by the other methods. These calculations missed their check against measurements. ωB97M-V's barriers are 13 kJ/mol (17%) off on average for molecules in water, and order 49 of 53 clearly different pairs rightly, but its differences are about as far off as the measured ones are large. Against films' etch rates it's 27 kJ/mol (30%) off for Si, Ge and their compounds, and 44 (54%) too low for metals' oxides. It orders only 24 of 35 clear pairs of films rightly, and wrongly makes nitride faster than silica in dilute HF, and Ge slower than Si in H₂O₂.", "A metal starts with at most four neighbours here, fewer than it has in many solids, and so may react far more easily than its film. Its levels include its uptake of water, which is taken to be fast, so they aren't like for like with a nonmetal's. It can take up only the case's own few waters, which it shares with any second metal, so it may still have too few."], "members": [{"member": "Al(OH)₂(H₂O)–NHAl(OH)₂(H₂O)", "note": "Binding first. The cluster's form has NH₂(Al)(Al) and OH(Al) in place of the named form's NH(Al)(Al) and OH₂(Al), since none was found that is clearly lower by ωB97M-V.", "ωB97M-V": 51.5, "PBE0-D3(BJ)": 55.1, "r²SCAN-D4": 49.3, "LC-ωPBE-D3(BJ)": 56.1, "CCSD(T)": 55.0, "ωB97M-V in C-PCM": 41.5}, {"member": "Ga(OH)₂(H₂O)–NHGa(OH)₂(H₂O)", "note": "Binding first. The cluster's form has NH₂(Ga)(Ga) and OH(Ga) in place of the named form's NH(Ga)(Ga) and OH₂(Ga), since none was found that is clearly lower by ωB97M-V.", "ωB97M-V": 52.9, "PBE0-D3(BJ)": 54.1, "r²SCAN-D4": 49.9, "LC-ωPBE-D3(BJ)": 55.9, "ωB97M-V in C-PCM": 41.5}, {"member": "In(OH)₂(H₂O)–NHIn(OH)₂(H₂O)", "note": "Binding first. The cluster's form has NH₂(In)(In) and OH(In) in place of the named form's NH(In)(In) and OH₂(In), since none was found that is clearly lower by ωB97M-V.", "ωB97M-V": 61.7, "PBE0-D3(BJ)": 67.2, "r²SCAN-D4": 60.8, "LC-ωPBE-D3(BJ)": 66.0, "ωB97M-V in C-PCM": 57.9}, {"member": "Sc(OH)₂(H₂O)–NHSc(OH)₂(H₂O)", "note": "Binding first. The cluster's form has NH₂(Sc)(Sc) and OH(Sc) in place of the named form's NH(Sc)(Sc) and OH₂(Sc), since none was found that is clearly lower by ωB97M-V.", "ωB97M-V": 47.1, "PBE0-D3(BJ)": 39.4, "r²SCAN-D4": 36.6, "LC-ωPBE-D3(BJ)": 45.7, "ωB97M-V in C-PCM": 53.6}], "agreement": {"margin": 4.0, "all methods": {"on_each_member's_sign": {"agree": 4, "disagree": 0}, "on_each_pair's_order": {"agree": 3, "disagree": 2, "too_close_to_tell": 1}}, "PBE0-D3(BJ) against ωB97M-V": {"on_each_member's_sign": {"agree": 4, "disagree": 0}, "on_each_pair's_order": {"agree": 5, "disagree": 0, "too_close_to_tell": 1}, "mean_difference": 0.65, "mean_absolute_difference_as_percent_of_the_mean_size": 8.4, "mean_absolute_difference_in_changes_between_members_as_percent_of_their_mean_size": 92.9}, "r²SCAN-D4 against ωB97M-V": {"on_each_member's_sign": {"agree": 4, "disagree": 0}, "on_each_pair's_order": {"agree": 5, "disagree": 0, "too_close_to_tell": 1}, "mean_difference": -4.15, "mean_absolute_difference_as_percent_of_the_mean_size": 7.8, "mean_absolute_difference_in_changes_between_members_as_percent_of_their_mean_size": 65.5}, "LC-ωPBE-D3(BJ) against ωB97M-V": {"on_each_member's_sign": {"agree": 4, "disagree": 0}, "on_each_pair's_order": {"agree": 5, "disagree": 0, "too_close_to_tell": 1}, "mean_difference": 2.62, "mean_absolute_difference_as_percent_of_the_mean_size": 6.2, "mean_absolute_difference_in_changes_between_members_as_percent_of_their_mean_size": 42.7}, "ωB97M-V in C-PCM against ωB97M-V": {"on_each_member's_sign": {"agree": 4, "disagree": 0}, "on_each_pair's_order": {"agree": 3, "disagree": 2, "too_close_to_tell": 1}, "mean_difference": -4.68, "mean_absolute_difference_as_percent_of_the_mean_size": 14.9, "mean_absolute_difference_in_changes_between_members_as_percent_of_their_mean_size": 132.5}}}, {"quantity": "the path's highest free energy above the separate reactants at 25 °C, in kJ/mol", "methods_and_checks": ["Each cluster is a free molecule, whose name gives the bond that breaks after a dash, or as atoms 1 and 2 of its SMILES, and one step's rate isn't a film's etch rate. The functionals' values are def2-TZVPD single points by PySCF 2.15.1, in SMD water unless another continuum is named, on B3LYP-D4's structures, which a learned potential proposed, and with B3LYP-D4's vibrations. Any CCSD(T) is Psi4 1.11's DLPNO, with MP2's correction to the basis limit and ωB97M-V's solvation. The separate reactants are the cluster alone, and the etchant with its waters, each at 1 mol/L but for water, which is pure. Every method's barrier is along the path whose top is the lowest found by ωB97M-V, though it may start from a minimum beside that path, and every method's highest free energy is on that same path, which needn't be the lowest by the other methods. These calculations missed their check against measurements. ωB97M-V's barriers are 13 kJ/mol (17%) off on average for molecules in water, and order 49 of 53 clearly different pairs rightly, but its differences are about as far off as the measured ones are large. Against films' etch rates it's 27 kJ/mol (30%) off for Si, Ge and their compounds, and 44 (54%) too low for metals' oxides. It orders only 24 of 35 clear pairs of films rightly, and wrongly makes nitride faster than silica in dilute HF, and Ge slower than Si in H₂O₂.", "A metal starts with at most four neighbours here, fewer than it has in many solids, and so may react far more easily than its film. Its levels include its uptake of water, which is taken to be fast, so they aren't like for like with a nonmetal's. It can take up only the case's own few waters, which it shares with any second metal, so it may still have too few."], "members": [{"member": "Al(OH)₂(H₂O)–NHAl(OH)₂(H₂O)", "ωB97M-V": 28.1, "PBE0-D3(BJ)": 25.2, "r²SCAN-D4": 12.6, "LC-ωPBE-D3(BJ)": 35.3, "CCSD(T)": 37.0, "ωB97M-V in C-PCM": 17.7}, {"member": "Ga(OH)₂(H₂O)–NHGa(OH)₂(H₂O)", "ωB97M-V": 38.3, "PBE0-D3(BJ)": 38.5, "r²SCAN-D4": 30.3, "LC-ωPBE-D3(BJ)": 48.9, "ωB97M-V in C-PCM": 16.7}, {"member": "In(OH)₂(H₂O)–NHIn(OH)₂(H₂O)", "ωB97M-V": 28.5, "PBE0-D3(BJ)": 41.6, "r²SCAN-D4": 15.3, "LC-ωPBE-D3(BJ)": 42.2, "ωB97M-V in C-PCM": -5.2}, {"member": "Sc(OH)₂(H₂O)–NHSc(OH)₂(H₂O)", "ωB97M-V": -23.5, "PBE0-D3(BJ)": 5.0, "r²SCAN-D4": -20.5, "LC-ωPBE-D3(BJ)": -3.8, "ωB97M-V in C-PCM": -46.8}], "agreement": {"margin": 4.0, "all methods": {"on_each_member's_sign": {"agree": 2, "disagree": 2}, "on_each_pair's_order": {"agree": 3, "disagree": 1, "too_close_to_tell": 2}}, "PBE0-D3(BJ) against ωB97M-V": {"on_each_member's_sign": {"agree": 3, "disagree": 1}, "on_each_pair's_order": {"agree": 4, "disagree": 0, "too_close_to_tell": 2}, "mean_difference": 9.73, "mean_absolute_difference_as_percent_of_the_mean_size": 37.8, "mean_absolute_difference_in_changes_between_members_as_percent_of_their_mean_size": 57.6}, "r²SCAN-D4 against ωB97M-V": {"on_each_member's_sign": {"agree": 4, "disagree": 0}, "on_each_pair's_order": {"agree": 5, "disagree": 0, "too_close_to_tell": 1}, "mean_difference": -8.42, "mean_absolute_difference_as_percent_of_the_mean_size": 33.5, "mean_absolute_difference_in_changes_between_members_as_percent_of_their_mean_size": 32.7}, "LC-ωPBE-D3(BJ) against ωB97M-V": {"on_each_member's_sign": {"agree": 3, "disagree": 0, "too_close_to_tell": 1}, "on_each_pair's_order": {"agree": 5, "disagree": 0, "too_close_to_tell": 1}, "mean_difference": 12.8, "mean_absolute_difference_as_percent_of_the_mean_size": 43.2, "mean_absolute_difference_in_changes_between_members_as_percent_of_their_mean_size": 21.9}, "ωB97M-V in C-PCM against ωB97M-V": {"on_each_member's_sign": {"agree": 3, "disagree": 1}, "on_each_pair's_order": {"agree": 4, "disagree": 0, "too_close_to_tell": 2}, "mean_difference": -22.2, "mean_absolute_difference_as_percent_of_the_mean_size": 75.2, "mean_absolute_difference_in_changes_between_members_as_percent_of_their_mean_size": 38.5}}}]}